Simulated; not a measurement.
{"reaction": "Co(acac)2 + (CH3)3CNH2 → Co((CH3)3CNH)(acac) + Hacac", "what": "Protolysis in the gas: the (CH3)3CNH of (CH3)3CNH2 takes the place of acac on Co, and that leaves with its H.", "abbreviations": {"Hacac": "acetylacetone (enol), C5H8O2", "acac": "acetylacetonate, C5H7O2"}, "about": "One reaction of two uncharged molecules in the gas. The first is a precursor for atomic layer or chemical vapour deposition, a fragment of one or the product of its earlier exchanges, and the other a co-reactant, etchant, by-product or radical that it may meet. Such reactions run where doses overlap, and are only analogues of those on a surface. The reaction was listed by rule, so the same pair may react faster in another way, and its molecules may never have been made. Each is taken as a monomer, though some, such as BH3 and many of Al's, dimerise. Formulas show which atoms are joined, and no multiple bonds.", "method": {"program": "PySCF 2.15.1, in Gaussian basis sets with density fitting. Elements beyond Kr have scalar-relativistic core potentials, and lighter ones no relativity.", "search": "The learned potential OrbMol-v2 searched each molecule's shapes, conformers and spins. It sought the path from random guesses with the bonds half made, and by drawing the free molecules together, and followed each saddle down on both sides. Isomers of one complex are taken to interconvert freely.", "structures": "The lowest few forms of each molecule and the lowest path's saddles were relaxed in ωB97X-D3(BJ), in def2-TZVP with def2-SVP on C and H. So were that path's intermediates, and the reactants' complex and the deepest one where the potential binds them by over 34 kJ/mol, in one whole spin. That functional also gave the harmonic vibrations (by finite differences), the dipoles, the Mayer bond orders and the Hirshfeld charges, whose free atoms are spherical, spin-restricted Hartree–Fock ones.", "energies": "Single points on those structures in def2-TZVPD, with no counterpoise correction. ωB97M-V is the main method, and each molecule has the spin that is lowest in it. Open shells are unrestricted, and so is a singlet saddle, pair's complex or molecule with a partly filled d shell, where ωB97X-D3(BJ) finds that lower. Those states were tested for stability only in that functional, from which the others start. The d⁰ molecules of Cr, Ru and Os were tested too, unless a doubt says otherwise, but are taken as open shells only where all four functionals prefer that by 8 kJ/mol or more, since exact exchange favours it. Other singlet molecules are restricted and untested. r²SCAN has no exact exchange, and usually puts barriers too low. Spin–orbit coupling is left out, but for the levels of free O, OH and halogen atoms, which are from separate first-order PBE0 runs in our DFT code.", "thermal_terms": "Ideal gases at 1 bar, of rigid rotors with unscaled harmonic vibrations, each in one conformer. The entropy of modes under about 100 cm⁻¹ is damped by Grimme's formula. All the methods share these terms.", "rates": "Transition-state theory from the free reactants over each saddle, with Eckart's tunnelling. That is in series with their meeting, as hard spheres 5 Å across, and with the products' parting, by detailed balance with such a meeting (or for a single product, with its falling apart at kT/h). They're forward rates, in the limit of high pressure, with any complex in a steady state. An error of 10 kJ/mol changes one eightfold at 300 °C. The shared entropies' error can be tenfold too, and isn't in the spread."}, "known_errors": ["Against measurements on small molecules, ωB97M-V missed three of our five marks. Its reaction enthalpies are off by 7 kJ/mol on average (8%) in 27 cases with no transition metal, which passed, and by 20 (24%) in 14 with one, which missed. Its 16 rates of abstraction are off threefold on average, which passed. Its 12 other rates are off twentyfold, and their changes between like cases by 106%, which missed. The worst are its only two of transition metals: Ti(NMe2)4 with NH3 is ten million times too slow, for no known reason, and Fe(CO)4 with H2, which changes spin, 20,000 times too fast. Its 20 activation energies are off by 7 kJ/mol (42%), which missed. In that order CCSD(T), which lacks that Ti case, is off by 6%, 16%, elevenfold, eightfold and 21%. Four more cases have no calculated rate. Nearly all the rates are of silanes and germanes, and none is of Mo, W, Ru, Rh or Ir, nor of an exchange between centres, a silylation, an addition to an oxo or a transfer of O.", "In 47 random cases with a rate, most of them small, a separate search from other random starts gave one over ten times higher in 1 (2%), by 300,000 times, and over ten times lower in 2.", "DFT refines only the potential's lowest saddle for a stage, unless that fails. "], "molecules": {"Co(acac)2": {"spin": "quartet", "reacting_bonds": ["Co–O 1.95 Å, order 0.48; summed over that group's 2 donor atoms, 0.97"], "charges_e": ["Co +0.43"], "dipole_D": 0.01, "symmetry_number": 4}, "(CH3)3CNH2": {"spin": "singlet", "reacting_bonds": ["H–N 1.02 Å, order 0.99"], "dipole_D": 1.29, "symmetry_number": 1}, "Co((CH3)3CNH)(acac)": {"spin": "quartet", "reacting_bonds": ["Co–N 1.82 Å, order 0.97"], "charges_e": ["Co +0.41"], "dipole_D": 2.33, "symmetry_number": 1}, "Hacac": {"spin": "singlet", "reacting_bonds": ["H–O 1.01 Å, order 0.86"], "dipole_D": 3.23, "symmetry_number": 1}}, "reaction_enthalpy_at_298_K_kJ_mol": {"ωB97M-V": 151.3, "PW6B95-D3(BJ)": 147.3, "PBE0-D3(BJ)": 141.6, "r²SCAN-D4": 137.1, "range": "14.2 kJ/mol, 10% of their mean size", "signs": "agree"}, "of_which_zero_point_kJ_mol": -3.7, "reaction_entropy_at_298_K_J_mol_K": 28.6, "ωB97M-V_reaction_free_energy_at_1_bar_kJ_mol": {"100 °C": 141.0, "200 °C": 138.8, "300 °C": 136.7, "400 °C": 134.6}, "paths": [{"whole_spin": "quartet", "tries": 76, "path": "The lowest found. A lower one may exist.", "stages": [{"no_barrier": "On the potential the free products can fall together into the reactants' complex with no barrier. ωB97X-D3(BJ) single points at 18 places on that approach, from -29 to -215 kJ/mol over those molecules in their lowest spins, show none over 4 kJ/mol, though one between two of them wouldn't show, and that functional and basis tend to bind more than ωB97M-V does."}], "lowest_complexes_found": [{"what": "the reactants' complex", "enthalpy_over_the_free_reactants_at_298_K_kJ_mol": {"ωB97M-V": -60.2, "PW6B95-D3(BJ)": -55.4, "PBE0-D3(BJ)": -52.0, "r²SCAN-D4": -51.9, "range": "8.3 kJ/mol, 15% of their mean size", "signs": "agree"}, "entropy_at_298_K_J_mol_K": -162.0, "parting": ["Co–O 1.98 Å, order 0.46; summed over that group's 2 donor atoms, 0.78", "H–N 1.02 Å, order 0.96"], "forming": ["Co–N 2.12 Å, order 0.39", "H–O 2.41 Å, order 0.00"], "charge_on_the_first_reactants_atoms_e": -0.23, "spin_on_them": 2.94}]}], "rates": {"no_saddle": "The methods enter only by the reaction's free energy, so their agreement says nothing of the rate's error.", "°C": [100, 200, 300, 400], "log10_rate_constant_cm3_per_molecule_and_s": {"ωB97M-V": [-29.3, -24.9, -21.9, -19.9], "PW6B95-D3(BJ)": [-28.8, -24.4, -21.6, -19.6], "PBE0-D3(BJ)": [-28.0, -23.8, -21.1, -19.1], "r²SCAN-D4": [-27.3, -23.3, -20.6, -18.8], "range": [2.0, 1.6, 1.3, 1.1]}, "ωB97M-V_log10_chance_per_collision": [-19.8, -15.4, -12.5, -10.5], "ωB97M-V_limited_at_300_°C_by": "the products' parting, so this is only a ceiling, and the need to line up can make the real rate far lower"}, "run_times": ["search over shapes, conformers and spins, with the learned potential OrbMol-v2, 2 runs (29 to 30 atoms): 114 to 186 s each on 16 vCPUs (AMD EPYC, Intel Xeon).", "ωB97X-D3(BJ) relaxations and vibrations, and single points in four functionals, in PySCF, 2 runs (29 to 30 atoms): 11,269 to 12,998 s each on 16 vCPUs (AMD EPYC, Intel Xeon).", "search over shapes, conformers and spins, with the learned potential OrbMol-v2, 2 runs (15 to 16 atoms): 31 to 67 s each on 4 vCPUs (AMD EPYC).", "ωB97X-D3(BJ) relaxations and vibrations, and single points in four functionals, in PySCF (16 atoms): 340 s on 4 vCPUs (AMD EPYC).", "ωB97X-D3(BJ) relaxations and vibrations, and single points in four functionals, in PySCF (15 atoms): 399 s on 8 vCPUs (AMD EPYC).", "search for a reaction's path, with the learned potential OrbMol-v2 (45 atoms): 1,603 s on 16 vCPUs (Intel Xeon).", "ωB97X-D3(BJ) single points along a path, in PySCF (45 atoms): 19,944 s on 32 vCPUs (AMD EPYC).", "ωB97X-D3(BJ) relaxation of a complex, its vibrations, and single points in four functionals, in PySCF (45 atoms): 40,972 s on 32 vCPUs (AMD EPYC)."]}